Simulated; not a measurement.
{"formula": "AuSb2F12", "space_group": "P-1", "property": "phonon spectrum", "method": {"name": "harmonic phonons by finite displacements in r²SCAN+rVV10", "program": "The DFT code for the forces and phonopy 4.13 for the interpolation, with our own scripts for the force constants and sums", "known_error": "In our tests of r²SCAN on magnetic insulators, mostly with a U, the highest optical frequency at Γ, without any longitudinal shift, was typically 1% from the measured one and at worst 35% (17 crystals), and the entropy, which lacks the spins' part, up to 22% too low (4)."}, "notes": ["The force constants are from frozen waves at 8 distinct wavevectors, on a superlattice that is at least 10 Å across.", "The LO–TO splitting is from Born charges and ε∞ found by perturbation theory with PBEsol+U, on the crystal as relaxed in PBEsol+U, with a U of 2.5 eV on Au, so the longitudinal modes and the highest frequency are less sure than the rest.", "The optical frequencies at Γ are without the shift of the longitudinal modes.", "The sums over the modes are given whether or not the crystal survives to each temperature, and leave out anharmonicity, thermal expansion and the spins' part.", "An instability between the calculated wavevectors could be missed, as could a weak one to a uniform strain.", "The Debye temperature is that of a Debye spectrum with the same mean frequency, and can lie far from the usual one, which rests on the sound waves.", "Wavevectors q are in the reciprocal axes of the conventional cell.", "The values leave out spin–orbit coupling.", "The remaining notes are on the crystal's structure and ground state.", "Without a U, the gap in r²SCAN+rVV10 of a compound with moments on an open d shell can be several times too narrow.", "With spin–orbit coupling a gap in r²SCAN+rVV10 is usually too narrow, so it needn't be nearer the real one than the gap without.", "r²SCAN+rVV10 can choose the wrong magnetic order, or give one to a crystal that really has none."], "caution": "Some of these results are doubtful; see the notes after them.", "structure": {"cell": {"a": 5.035, "b": 5.234, "c": 8.485, "alpha": 78.66, "beta": 90.27, "gamma": 72.53}, "sites": [["Au", "1a", 0, 0, 0], ["Sb", "2i", 0.2452, 0.5387, 0.7251], ["F", "2i", 0.1247, 0.2431, 0.2741], ["F", "2i", 0.1559, 0.2852, 0.6258], ["F", "2i", 0.1864, 0.3148, 0.9331], ["F", "2i", 0.3222, 0.7634, 0.8718], ["F", "2i", 0.3296, 0.7577, 0.5455], ["F", "2i", 0.379, 0.6736, 0.225]], "relaxed_in": "r²SCAN+rVV10", "starting_structure": "a guess, made by putting other elements into another crystal's structure, and relaxing or resizing it with learned potentials"}, "values": {"has_imaginary_modes": false, "highest_frequency_cm-1": 717, "optical_frequencies_at_gamma_cm-1": [65, 65, 70, 85, 86, 91, 101, 106, 112, 141, 150, 156, 174, 178, 186, 198, 208, 222, 238, 241, 245, 253, 262, 270, 271, 288, 321, 343, 349, 369, 427, 461, 519, 523, 616, 628, 666, 668, 672, 672, 690, 700], "highest_longitudinal_frequency_at_gamma_cm-1": 717, "frequencies_at_zone_boundary_cm-1": {"q = (0, 0, 1/2)": [22, 26, 43, 44, 52, 69, 85, 91, 101, 106, 108, 111, 138, 138, 164, 166, 187, 200, 201, 204, 215, 238, 248, 251, 262, 269, 271, 278, 292, 322, 349, 350, 371, 428, 461, 523, 536, 625, 629, 668, 668, 672, 674, 700, 708], "q = (0, 1/2, 0)": [30, 48, 49, 55, 65, 76, 81, 85, 98, 104, 111, 112, 118, 129, 164, 175, 182, 187, 207, 210, 212, 235, 244, 257, 264, 267, 273, 284, 289, 306, 345, 359, 375, 463, 481, 508, 521, 612, 618, 669, 672, 680, 680, 692, 715], "q = (1/2, 0, 1/2)": [31, 40, 52, 54, 66, 77, 80, 82, 85, 93, 97, 113, 141, 145, 156, 174, 185, 188, 200, 208, 219, 240, 244, 256, 257, 266, 266, 283, 283, 318, 339, 343, 381, 430, 461, 509, 548, 618, 622, 670, 671, 678, 686, 690, 708], "q = (1/2, 0, 0)": [33, 44, 57, 64, 66, 75, 76, 77, 85, 86, 96, 117, 133, 142, 162, 175, 180, 189, 201, 212, 218, 242, 247, 255, 256, 262, 271, 281, 283, 317, 340, 342, 381, 430, 461, 508, 547, 620, 620, 670, 672, 680, 688, 694, 701], "q = (0, 1/2, 1/2)": [38, 47, 48, 57, 65, 71, 83, 87, 91, 100, 112, 116, 134, 135, 147, 176, 183, 187, 201, 206, 220, 241, 249, 250, 262, 269, 277, 283, 284, 308, 348, 357, 375, 464, 486, 504, 522, 612, 616, 669, 672, 680, 688, 692, 706], "q = (1/2, 1/2, 1/2)": [45, 54, 61, 62, 65, 73, 76, 83, 90, 94, 108, 118, 119, 136, 154, 182, 191, 193, 196, 199, 213, 242, 243, 250, 270, 271, 273, 281, 286, 323, 337, 350, 374, 466, 473, 509, 527, 618, 623, 671, 671, 677, 680, 698, 699], "q = (1/2, 1/2, 0)": [45, 51, 57, 60, 67, 69, 80, 82, 91, 94, 108, 111, 129, 142, 147, 182, 189, 192, 193, 202, 213, 241, 246, 252, 267, 271, 275, 282, 284, 322, 337, 351, 374, 465, 475, 508, 526, 620, 621, 672, 675, 675, 676, 699, 699]}, "dispersion_cm-1": {"(ζ, 0, 0)": {"ζ = 0": [0, 0, 0, 65, 68, 70, 86, 87, 95, 101, 106, 111, 141, 150, 156, 174, 178, 186, 201, 208, 222, 238, 245, 246, 260, 262, 270, 273, 288, 321, 345, 349, 378, 427, 461, 523, 528, 618, 628, 668, 670, 672, 688, 700, 705], "ζ = 1/4*": [17, 28, 37, 64, 69, 71, 79, 84, 90, 96, 99, 119, 136, 146, 158, 175, 178, 187, 205, 208, 220, 240, 245, 247, 260, 266, 269, 274, 288, 319, 338, 350, 379, 429, 461, 511, 541, 618, 624, 670, 671, 677, 687, 695, 704], "ζ = 1/2": [33, 44, 57, 64, 66, 75, 76, 77, 85, 86, 96, 117, 133, 142, 162, 175, 180, 189, 201, 212, 218, 242, 247, 255, 256, 262, 271, 281, 283, 317, 340, 342, 381, 430, 461, 508, 547, 620, 620, 670, 672, 680, 688, 694, 701]}, "(0, ζ, 0)": {"ζ = 0": [0, 0, 0, 65, 65, 70, 85, 86, 94, 101, 106, 111, 143, 151, 156, 174, 178, 186, 198, 208, 223, 239, 245, 247, 262, 269, 270, 281, 288, 321, 344, 349, 372, 427, 497, 521, 523, 617, 628, 666, 668, 672, 681, 700, 713], "ζ = 1/4*": [21, 27, 46, 53, 65, 72, 78, 91, 95, 100, 104, 116, 133, 138, 162, 174, 182, 188, 201, 210, 217, 235, 243, 255, 262, 267, 272, 283, 288, 313, 346, 354, 373, 440, 499, 509, 522, 614, 623, 667, 671, 676, 681, 695, 714], "ζ = 1/2": [30, 48, 49, 55, 65, 76, 81, 85, 98, 104, 111, 112, 118, 129, 164, 175, 182, 187, 207, 210, 212, 235, 244, 257, 264, 267, 273, 284, 289, 306, 345, 359, 375, 463, 481, 508, 521, 612, 618, 669, 672, 680, 680, 692, 715]}, "(0, 0, ζ)": {"ζ = 0": [0, 0, 0, 65, 65, 70, 86, 87, 91, 101, 106, 111, 141, 154, 156, 174, 180, 186, 199, 208, 222, 241, 245, 253, 262, 270, 270, 278, 288, 321, 348, 349, 370, 427, 462, 523, 537, 626, 628, 668, 668, 672, 675, 700, 708], "ζ = 1/4*": [14, 16, 27, 53, 61, 74, 83, 89, 98, 101, 108, 112, 139, 144, 162, 170, 184, 193, 199, 207, 219, 239, 247, 252, 262, 269, 271, 278, 290, 321, 349, 349, 371, 428, 461, 523, 537, 625, 628, 668, 668, 672, 675, 700, 708], "ζ = 1/2": [22, 26, 43, 44, 52, 69, 85, 91, 101, 106, 108, 111, 138, 138, 164, 166, 187, 200, 201, 204, 215, 238, 248, 251, 262, 269, 271, 278, 292, 322, 349, 350, 371, 428, 461, 523, 536, 625, 629, 668, 668, 672, 674, 700, 708]}}, "density_of_states": {"bin_width_cm-1": 40, "percent_of_modes": [3, 12, 11, 7, 8, 7, 13, 5, 5, 2, 1, 3, 3, 2, 0, 4, 7, 6]}, "mean_frequency_cm-1": 295, "mean_frequency_by_element_cm-1": {"Au": 104, "Sb": 238, "F": 321}, "debye_temperature_of_the_mean_frequency_K": 566, "widest_gap_cm-1": 64, "branch_groups": [{"branches": 21, "range_cm-1": [0, 223], "kinetic_energy_percent": {"F": 70, "Sb": 16, "Au": 13}}, {"branches": 8, "range_cm-1": [235, 292], "kinetic_energy_percent": {"F": 86, "Sb": 14}}, {"branches": 1, "range_cm-1": [306, 323], "kinetic_energy_percent": {"F": 90}}, {"branches": 2, "range_cm-1": [334, 361], "kinetic_energy_percent": {"F": 90}}, {"branches": 1, "range_cm-1": [369, 381], "kinetic_energy_percent": {"F": 88}}, {"branches": 4, "range_cm-1": [427, 548], "kinetic_energy_percent": {"F": 97}}, {"branches": 2, "range_cm-1": [612, 629], "kinetic_energy_percent": {"F": 97}}, {"branches": 6, "range_cm-1": [666, 717], "kinetic_energy_percent": {"F": 83, "Sb": 17}}], "zero_point_energy_meV_per_atom": 54.9, "vibrational_free_energy_meV_per_atom": {"50 K": 54, "100 K": 51, "200 K": 36, "298 K": 13, "600 K": -97, "1000 K": -299}, "vibrational_entropy_J_per_K_mol_atoms": {"50 K": 3.7, "100 K": 9.3, "200 K": 19.1, "298 K": 26.6, "600 K": 42.1, "1000 K": 54.4}, "isochoric_heat_capacity_J_per_K_mol_atoms": {"50 K": 5.6, "100 K": 11.0, "200 K": 17.2, "298 K": 20.3, "600 K": 23.5, "1000 K": 24.4}, "isochoric_specific_heat_at_298_K_J_per_g_K": 0.456, "mean_on_site_force_constant_N_per_m": {"Au": 214, "Sb": 779, "F": 163}, "rms_displacement_along_one_axis_at_298_K_Å": null, "rms_displacement_along_one_axis_at_0_K_Å": null, "rms_displacement_by_axis_at_298_K_Å": null}, "ground_state": {"method": "r²SCAN+rVV10", "program": "dft", "energy_above_hull_meV_per_atom": 0, "magnetic_order": "antiferromagnetic"}, "notes_on_the_results": {"notes": ["No mode is imaginary at the wavevectors that were calculated. Between them the interpolation dips to 10i cm⁻¹ in a few modes, which is probably its own error. Calculated directly at q = (1/8, 1/8, −1/8), where it gave 8i, the lowest mode is 14 cm⁻¹.", "The zone's boundary is listed only where a wave doubles the cell. The softest mode there has 37% of its kinetic energy on Au, 32% on Sb and 31% on F, and moves the atoms mostly along b.", "The displacements are unsettled and may be far off, and the sums at 50 to 200 K are less sure than the rest, since they rest on the longest waves, which the interpolation makes too soft.", "The forces are those of its calculated antiferromagnetic order at 0 K.", "The dispersion's lines are in the reciprocal axes of the conventional cell, and run from Γ up to the wave that doubles the primitive cell. A point with * is interpolated, which is least sure for the lowest branches, and can make a real mode imaginary. At ζ = 0 the longitudinal modes have their shift for that direction. Here the interpolation may well make the lowest modes too soft.", "The remaining notes are on the crystal's structure and ground state.", "The ground state's band edges weren't searched for again with spin–orbit coupling, so its gap with that may be too wide."]}, "run_times": {"this_property": ["r²SCAN+rVV10 single point, 241 runs (spin-polarised): from 26 s (30 atoms, 72 k-points) to 5.4 min (120 atoms, 18 k-points) on 16 vCPUs (AMD EPYC), summing to 5.9 h.", "PBEsol+U single point, 2 runs (30 atoms, 36 k-points, spin-polarised): 12 to 16 s each on 16 vCPUs (AMD EPYC).", "PBEsol+U search for the lowest filling of the orbitals (30 atoms, 8 k-points, spin-polarised, light settings): 23 s on 4 vCPUs (AMD EPYC).", "PBEsol+U relaxation, 3 runs (30 atoms, spin-polarised): from 14 s (24 k-points, 2 steps) to 46 s (36 k-points, 12 steps) on 16 vCPUs (AMD EPYC), summing to 94 s.", "PBEsol+U single point with band energies, 2 runs (30 atoms, 96 k-points, spin-polarised): 44 s (bands at 65 k-points) and 58 s (bands at 93 k-points) on 16 vCPUs (AMD EPYC).", "PBEsol+U DFPT permittivity and Born charges with their ground state (30 atoms, 36 k-points, further k-points of its own for the field's response, spin-polarised): 2.7 min on 16 vCPUs (AMD EPYC).", "phonopy, phonon spectrum and thermal properties from given force constants (15 atoms): 8 s on 4 vCPUs (AMD EPYC).", "phonopy, phonon density of states from given force constants (15 atoms): 4 s on 4 vCPUs (AMD EPYC).", "phonopy, phonon dispersion from given force constants (15 atoms): 1 s on 4 vCPUs (AMD EPYC).", "Together these used 97 vCPU-hours."]}}